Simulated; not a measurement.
{"formula": "Ba2NiH4", "space_group": "C2/c", "property": "Bader charges", "method": {"name": "r²SCAN, with Bader's analysis of the density", "program": "our DFT code", "known_error": "In our tests on over 100 crystals, our DFT code's and VASP's mean charges of an element differed by 0.01 e in the median, and by about 0.3 e at most, in perchlorates, where our DFT code's match a calculation with all the electrons."}, "notes": ["A Bader charge is not an oxidation state: in a salt it's usually smaller, and in an alloy it also counts how the atoms share the space.", "Our own script averages the atoms' charges, and gives any maximum of the density on a bond between two like atoms of a non-metal or metalloid to those atoms."], "values": {"mean_charges_e": {"Ba": 1.33, "Ni": -0.26, "H": -0.6}, "mean_basin_volumes_Å3": {"Ba": 29.6, "Ni": 18.7, "H": 11.5}}, "structure": {"cell": {"a": 16.724, "b": 7.829, "c": 8.034, "beta": 109.34}, "sites": [["Ba", "4e", 0, 0.0036, 0.25], ["Ba", "4e", 0, 0.4896, 0.25], ["Ba", "8f", 0.245, 0.4996, 0.4226], ["Ni", "8f", 0.1163, 0.2687, 0.5821], ["H", "8f", 0.0146, 0.2427, 0.5227], ["H", "8f", 0.1296, 0.4747, 0.5977], ["H", "8f", 0.1342, 0.2324, 0.4002], ["H", "8f", 0.1643, 0.178, 0.7667]], "relaxed_in": "r²SCAN", "starting_structure": "a guess, made by putting other elements into another crystal's structure, and relaxing or resizing it with learned potentials"}, "ground_state": {"method": "r²SCAN", "program": "our DFT code", "energy_above_hull_meV_per_atom": 39, "magnetic_order": "none"}, "notes_on_the_results": {"notes": ["The remaining notes are on the crystal's structure and ground state.", "At its size, the gap in r²SCAN is typically 20 to 40% too narrow, by our tests, and can be under half the real one."]}, "run_times": {"this_property": ["Our DFT code, r²SCAN single point with Bader charges (28 atoms, 100 k-points): 23 s on 16 vCPUs (Intel Xeon)."]}}